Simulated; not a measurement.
{"subject": "The ideal tensile strength of the Σ5 (210)[001] symmetric tilt boundary of Cu (fcc), with Cl in place of Cu", "series": ["Tensile strength of the Σ5 (210)[001] symmetric tilt boundary of Cu (fcc) with guests, at 7.0 atoms per nm²", "Tensile strength of grain boundaries of Cu (fcc) with Cl"], "method": "Plane-wave PAW DFT in VASP 6.6.1 (our patched build, which its runs name), at 0 K, without vibrations or spin–orbit coupling. A periodic bicrystal is stretched along its boundaries' normal, with its width held at the bulk's and no shear strain, and its atoms are relaxed at each step. The strength is the highest normal stress on that path. r²SCAN, PBEsol and RPBE each have a path of their own, on their own lattice and with their own random shaking. The cell is too small for a crack or a dislocation to start locally, so this is an ideal strength, far above a real one. The cell has 30 sites, is 3.6 Å across at its narrowest, and has two equivalent boundaries about 12 Å apart. Their starting form was proposed by a search on potentials, relaxed by DFT in our DFT code, and scaled to VASP's lattice. Strains count from that clean cell's height. Each boundary has one Cl atom for every 0.14 nm², started at the site that was lowest for it in a wider cell, though another may be lower at this coverage. Whether so much would gather there isn't tested. A large guest's path starts compressed, and that of a small one on a site may start stretched. The clean boundary is pulled in the same cell, which may be wider than its smallest repeat, and so weaker. The steps are of 3% strain, until the stress has fallen by a fifth, or for three steps after its highest. A bicrystal goes on past such a fall while it has slid more than it has opened, and for up to six steps after its highest while its stress is rising again. Two more, of 1.5% and 0.75%, then start from the highest point so far, and from any earlier peak that it fell a fifth from. Each step's start is shaken by 0.02 Å, and relaxed without symmetry, by an optimiser of ours, to 0.008 eV/Å, or until its stress is 30% under the highest. So a stress that is marked as not fully relaxed shows only where we stopped, and might have fallen to nothing. No test for saddles follows, and the highest point usually lies slightly past an instability. The datasets are Cl and Cu, the cutoff is 450 eV, and the Gaussian smearing is 0.15 eV. The bicrystal's mesh is 9×7×1. Stresses are corrected for the basis's own (Pulay) stress, which was found from the bulk's energies, and is +0.9 GPa in r²SCAN. The k-points that are listed for the lattice's runs are counted before the crystal's symmetry reduced them. The paths have no spin.", "known_errors": "In our tests, other shaking and a finer k-mesh changed 15 strengths of six boundaries by a median 2%, but one by over 10% (Cu with Bi), and moved Cu's stresses before the peak by up to 9% of its strength, and Al's by about 5%. Merely rerunning an Ir boundary that rearranges changed its strength by up to 12%. Doubling the cell's narrow side lowered the strength of Mo's Σ5 (310) by 11%, and made the Σ3 (111) of Mo and W give way sooner too, but didn't change that of NiAl's Σ5 (310). A second code, our DFT code, with the unstretched cell's height and shear relaxed, gave seven r²SCAN strengths from 5% lower to 0.5% higher. ", "lab_check": "This sort passed its lab check, of the sign of a guest's effect in metals, but with no margin. By the median of two or three boundaries, r²SCAN had the right sign for 36 of 37 pairs of guest and metal that mechanical tests find embrittled, and for 4 of 6 that they find strengthened. Three of those six changes are within 2% of zero, and it wrongly has Th weaken Ir by about 30%. Two more pairs had too few values. Most of the measurements are loose, and the strengths' sizes are unchecked.", "doubts": ["Some of these results are doubtful; see the notes after them."], "the_clean_boundary": {"strain_percent_and_stress_GPa": {"r²SCAN": [[0.0, 0.1], [3.0, 5.1], [6.0, 9.4], [9.0, 12.8], [12.0, 15.6], [15.0, 17.8], [16.5, 18.8], [17.25, 19.2], [18.0, 10.7, "not fully relaxed"]], "PBEsol": [[0.0, 0.2], [3.0, 5.4], [6.0, 9.8], [9.0, 13.3], [12.0, 16.2], [15.0, 18.5], [18.0, 20.2], [21.0, 21.4], [21.75, 14.6, "not fully relaxed"], [22.5, 15.1, "not fully relaxed"], [24.0, 14.5, "not fully relaxed"]], "RPBE": [[0.0, -0.2], [3.0, 3.8], [6.0, 7.1], [9.0, 9.7], [12.0, 11.7], [15.0, 13.4], [18.0, 14.8], [18.75, 9.6, "not fully relaxed"], [19.5, 9.9, "not fully relaxed"], [21.0, 9.8, "not fully relaxed"]]}, "strength_GPa": {"r²SCAN": 19.2, "PBEsol": 21.4, "RPBE": 14.8}, "r²SCAN_at_the_highest_stress": {"mean_sideways_stress_GPa": 13.2, "shear_stress_on_the_plane_GPa": 0.0}, "r²SCAN_structures": {"most_stretched_bond": {"atoms": "Cu–Cu", "length_A": {"at_0_percent": 2.66, "at_the_highest_stress": 3.28}, "its_nearer_atom_from_a_boundary_A": 0.0}, "roomiest_hole": {"at_0_percent": {"radius_to_the_nearest_nucleus_A": 2.0, "that_atom's_first_distance_from_a_boundary_A": 2}, "at_the_highest_stress": {"radius_to_the_nearest_nucleus_A": 2.3, "that_atom's_first_distance_from_a_boundary_A": 0}, "at_18_percent_not_fully_relaxed": {"radius_to_the_nearest_nucleus_A": 2.9, "that_atom's_first_distance_from_a_boundary_A": 2}}, "largest_sideways_slip_between_neighbours_A": {"at_the_highest_stress": 0.1, "at_18_percent_not_fully_relaxed": 0.7}}}, "the_boundary_with_Cl": {"strain_percent_and_stress_GPa": {"r²SCAN": [[0.0, -11.5], [3.0, -8.4], [6.0, -5.8], [9.0, -2.9], [12.0, -2.0], [15.0, 1.2], [18.0, 4.5], [21.0, 7.2], [24.0, 9.5], [24.75, 9.9], [25.5, 5.8, "not fully relaxed"], [27.0, 6.0, "not fully relaxed"]], "PBEsol": [[0.0, -9.0], [3.0, -8.2], [6.0, -4.7], [9.0, -1.1], [12.0, 0.8], [15.0, 1.7], [18.0, 3.2], [21.0, 4.6], [24.0, 7.8], [27.0, 10.6], [30.0, 12.8], [33.0, 14.6], [33.75, 15.0], [34.5, 8.6, "not fully relaxed"], [36.0, 10.2, "not fully relaxed"]], "RPBE": [[0.0, -9.6], [3.0, -9.0], [6.0, -5.9], [9.0, -3.4], [12.0, -2.9], [15.0, -0.3], [18.0, 0.8], [21.0, 2.9], [24.0, 5.4], [27.0, 7.4], [30.0, 9.2], [33.0, 10.6], [33.75, 6.8, "not fully relaxed"], [34.5, 6.8, "not fully relaxed"], [36.0, 7.6, "not fully relaxed"]]}, "strength_GPa": {"r²SCAN": 9.9, "PBEsol": 15.0, "RPBE": 10.6}, "r²SCAN_at_the_highest_stress": {"mean_sideways_stress_GPa": 6.2, "shear_stress_on_the_plane_GPa": 0.0}, "r²SCAN_structures": {"most_stretched_bond": {"atoms": "Cl–Cu", "length_A": {"at_0_percent": 2.6, "at_the_highest_stress": 5.07}, "its_nearer_atom_from_a_boundary_A": 0.8}, "roomiest_hole": {"at_0_percent": {"radius_to_the_nearest_nucleus_A": 2.0, "that_atom's_first_distance_from_a_boundary_A": 1}, "at_the_highest_stress": {"radius_to_the_nearest_nucleus_A": 2.6, "that_atom's_first_distance_from_a_boundary_A": 2}, "at_27_percent_not_fully_relaxed": {"radius_to_the_nearest_nucleus_A": 2.9, "that_atom's_first_distance_from_a_boundary_A": 1}}, "largest_sideways_slip_between_neighbours_A": {"at_the_highest_stress": 2.3, "at_27_percent_not_fully_relaxed": 2.1}}}, "result": {"strength_GPa": {"r²SCAN": 9.9, "PBEsol": 15.0, "RPBE": 10.6}, "change_from_the_clean_boundary_percent": {"r²SCAN": -48.3, "PBEsol": -29.8, "RPBE": -28.0}, "agreement": "The methods span 34% of the highest strength. In r²SCAN, PBEsol and RPBE it's weaker than the clean boundary. In r²SCAN, PBEsol and RPBE a boundary rearranged before its highest stress, so that comparison is less sure. In r²SCAN, PBEsol and RPBE that strength is of parted grains that only the guests hold."}, "structure": {"about": "The bicrystal at its highest stress, relaxed in r²SCAN, in Cartesian Å. Its boundaries began near 0.5 and 0.0 of its height.", "cell": [[3.583, 0.0, 0.0], [-1.791, 4.006, 0.0], [0.0, 0.0, 30.857]], "atoms": ["Cu -0.87 4.32 1.09", "Cu 0.92 2.75 2.16", "Cu 2.71 1.17 2.85", "Cu -0.87 3.62 3.69", "Cu 0.92 2.00 4.59", "Cu 0.92 4.44 5.42", "Cu -0.87 2.86 6.24", "Cu 0.92 1.27 7.13", "Cu 0.93 3.70 7.95", "Cu 2.72 2.13 8.77", "Cu 0.93 0.53 9.68", "Cu 0.93 2.97 10.52", "Cu 2.72 1.38 11.22", "Cu -0.86 3.81 12.20", "Cu 2.67 -0.31 16.52", "Cu 0.88 1.26 17.59", "Cu -0.91 2.85 18.28", "Cu 2.67 0.39 19.12", "Cu 0.88 2.01 20.02", "Cu 0.88 -0.43 20.85", "Cu 2.67 1.15 21.67", "Cu 0.88 2.74 22.55", "Cu 0.88 0.31 23.38", "Cu -0.91 1.88 24.20", "Cu 0.88 3.48 25.11", "Cu 0.88 1.04 25.95", "Cu -0.91 2.63 26.65", "Cu 2.67 0.20 27.63", "Cl 0.92 -0.21 14.74", "Cl 0.89 4.22 30.17"]}, "notes_on_the_results": {"doubts": ["In r²SCAN, PBEsol and RPBE, the boundary with Cl had parted by its highest stress, with no bond left between the grains' own atoms, so that stress is what the guest's own bonds bear across the gap, and not what the intact boundary bore."]}, "run_times": ["r²SCAN stresses of the perfect crystal, for its lattice, in VASP (1 atoms): 138 s on 16 vCPUs (AMD EPYC).", "PBEsol stresses of the perfect crystal, for its lattice, in VASP (1 atoms): 50 s on 16 vCPUs (AMD EPYC).", "RPBE stresses of the perfect crystal, for its lattice, in VASP (1 atoms): 86 s on 16 vCPUs (AMD EPYC).", "r²SCAN relaxation in VASP, 21 runs (30 atoms): 1,199 to 6,098 s each on 32 vCPUs (AMD EPYC, Intel Xeon).", "PBEsol relaxation in VASP, 26 runs (30 atoms): 342 to 2,288 s each on 32 vCPUs (AMD EPYC, Intel Xeon).", "RPBE relaxation in VASP, 25 runs (30 atoms): 472 to 3,534 s each on 32 vCPUs (AMD EPYC, Intel Xeon)."]}